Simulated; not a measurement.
{"material": "I4/m CsAgO(110) on I-42d AgAlTe₂(101)", "family": "junctions of semiconductors and insulators", "design": {"substrate": "AgAlTe2", "film": "CsAgO", "fit": 1}, "method": "One abrupt interface between two stoichiometric slabs in vacuum, at 0 K, with the film strained to the substrate. Indices are on the axes of each space group's standard setting. Each crystal was relaxed beforehand in r²SCAN+rVV10 in VASP. The learned potential PET-MAD ranked its faces and endings, and with D3 chose the arrangement, and but for magnetic metals and some other magnets set the film's thinning and inner displacements and each slab's far face, which DFT holds as they are. r²SCAN+rVV10 in our DFT code (PAW, 480 eV, dipole correction) relaxed up to 6 Å on each side of the interface, and the same atoms of each slab alone, for up to three pairs of endings. The values are those of the pair with the highest work of separation less the cost of its two cuts, which is the potential's less what the bare slabs gain in DFT. Band edges are those of the unstrained bulk crystals in HSE06, plus any spin–orbit shift from r²SCAN in VASP, lined up by the atoms' potentials in each slab's middle, and followed to the interface along any field there.", "check_against_measurements": {"summary": "The valence offsets were compared with published measurements on 103 pairs, whatever face was measured, and the conduction offsets on 40, many of them derived from measured gaps. They were 0.91 and 0.93 eV off (root mean square). Half of the valence offsets were within 0.38 eV, but 19 missed by over 1 eV, and the worst by 3.9 eV. Sorted afterwards, those with a face that is said to be made neutral by a partly filled plane, or with a warning of a field, did no better than predicting no change, and those with a gap of over 6 eV were about 1.2 eV off. The work and the dipole are unchecked. About a fifth of the library was added after this comparison: most of its magnets, ordered alloys and semimetals, every crystal of over 24 atoms, and those with Pr, Nd or a noble gas.", "properties": {"valence offset": {"bar": "missed, with a mean error in a change of 0.92 eV, against a bar of 0.35 and 1.76 for predicting no change", "least_change_taken_as_resolved": "0.95 eV"}, "conduction offset": {"bar": "missed, with a mean error in a change of 0.70 eV, against a bar of 0.35 and 1.42 for predicting no change", "least_change_taken_as_resolved": "0.95 eV"}}}, "known_limit": "Our DFT code often warns that a k-mesh, which is shifted off Γ, lacks the crystal's symmetry. For 107 bulk crystals with that warning, the HSE06 gaps were within 0.1 eV of VASP's. Its effect on the slabs is untested.", "warnings": ["Nothing tests how far the two crystals would react in time, or whether this interface could be grown. Other faces, endings or oxygen contents can give very different values."], "caution": "Some of these results are doubtful; see the notes after them.", "substrate": {"formula": "AgAlTe2", "space_group": "I-42d", "lattice_lengths_A": [6.338, 6.338, 12.03], "face": "(101)", "cells_in_the_ending": 1, "outer_planes_before_relaxing": "Te, Al at 0.6 Å, Te at 1.3 Å, Al at 2.0 Å", "on_the_relaxed_bare_face": "each element's outermost atom lies at a depth of 0.0 Å for Te, 1.3 Å for Al and 3.2 Å for Ag", "hse06_gap_eV": 1.96, "r2scan_rvv10_gap_without_spin_orbit_coupling_eV": 1.71, "spin_orbit_coupling_included": true, "bare_ionisation_energy_eV": 5.55, "bare_electron_affinity_eV": 3.58}, "film": {"formula": "CsAgO", "space_group": "I4/m", "lattice_lengths_A": [10.12, 10.12, 6.149], "face": "(110)", "cells_in_the_ending": 1, "outer_planes_before_relaxing": "Cs₂AgO₂, Ag₂ at 2.2 Å", "on_the_relaxed_bare_face": "each element's outermost atom lies at a depth of 0.0 Å for Cs, 0.3 Å for Ag and 0.3 Å for O", "note": "The lattice lengths are the unstrained crystal's, and the bare levels the strained film's.", "hse06_gap_eV": 2.73, "r2scan_rvv10_gap_without_spin_orbit_coupling_eV": 1.8, "spin_orbit_coupling_included": true, "bare_ionisation_energy_eV": 3.8, "bare_electron_affinity_eV": 1.07}, "fit": "1 cell of CsAgO(110) on 1 of AgAlTe₂(101), with [001] along [010], in 43.1 Å² and 68 atoms; the film is strained by +3.1% and −5.0% in the plane and +1.3% along its normal", "values": {"valence_offset_eV": -1.95, "conduction_offset_eV": -1.18, "work_of_separation_J_per_m2": 0.92, "shortest_distance_across_A": 1.74, "interface_dipole_eV": -3.69, "alignment": "staggered (type II), with the lower conduction edge in CsAgO and the higher valence edge in AgAlTe₂"}, "standard_errors": {}, "definitions": {"valence_offset_eV": "The film's valence edge less the substrate's.", "conduction_offset_eV": "The film's conduction edge less the substrate's.", "work_of_separation_J_per_m2": "The energy to part the interface into two relaxed slabs, with the film still strained.", "shortest_distance_across_A": "The shortest distance between an atom of the substrate and one of the film.", "interface_dipole_eV": "How far joining raises the film's levels against the substrate's, from where a common vacuum level puts them."}, "search": ["the learned potential PET-MAD, with D3's dispersion, relaxed 32 placings of 2 pairs of endings, and has a work of separation of 0.96 J/m² for this one", "AgAlTe₂ ends, before relaxing and in one cell of its face, in Te, Al at 0.6 Å, Te at 1.3 Å, Al at 2.0 Å", "CsAgO ends, before relaxing and in one cell of its face, in Cs₂AgO₂, Ag₂ at 2.2 Å"], "other_endings": ["in the same DFT with AgAlTe₂ ending in Ag, Te at 0.7 Å, Ag at 1.4 Å, Te at 2.2 Å, which ranks 0.52 J/m² behind: valence offset −0.35 eV, conduction offset +0.42 eV, dipole −1.99 eV and work of separation 0.41 J/m², with a bare ionisation energy of 5.44 eV for AgAlTe₂ and O–Ag nearest across (its joined cell's furthest atom, of Ag, moved 0.74 Å; less sure, for a rearranged bare slab)"], "bonding": "shortest distance across 1.74 Å (O–Al, the film's atom first); contacts within 1.17 times their covalent radii and 0.7 Å of both atoms' shortest: O–Al 2.3 per nm² at 1.74 Å, Ag–Te 2.3 per nm² at 3.02 Å, Cs–Te 7.0 per nm² at 3.61–4.05 Å", "structure": {"cell_A": [[6.338, 0.0, 0.0], [3.169, 6.799, 0.0], [0.0, 0.0, 57.6]], "symbols": "Ag Te Ag Te Al Te Al Te Ag Te Ag Te Al Te Al Te Ag Te Ag Te Al Te Al Te Ag Te Ag Te Al Te Al Te Cs Cs O Ag O Ag Ag O Ag O Cs Cs Cs Cs O Ag O Ag Ag O Ag O Cs Cs Cs Cs O Ag O Ag Ag O Ag O Cs Cs", "substrate_atoms": 32, "positions_from_the_learned_potential_A": [[6.1, 2.42, 8.11], [4.12, 3.92, 7.3], [5.96, 5.28, 8.77], [1.75, 1.1, 9.23], [3.26, 3.26, 9.64], [8.1, 5.29, 10.47], [6.35, 0.61, 11.14], [4.76, 2.61, 11.72], [6.34, 4.73, 12.55], [1.46, 0.01, 13.25], [3.17, 2.07, 13.95], [7.92, 4.2, 14.76], [3.17, 6.21, 15.35], [4.88, 1.48, 16.05], [6.34, 3.55, 16.75], [4.75, 5.56, 17.34], [3.17, 0.89, 18.15], [1.46, 2.96, 18.86], [3.17, 5.03, 19.56], [4.75, 0.36, 20.37], [6.34, 2.37, 20.96], [4.88, 4.44, 21.66], [6.34, 6.51, 22.36], [1.58, 1.72, 22.95], [3.19, 3.82, 23.82], [7.81, 5.94, 24.42], [6.4, 1.17, 25.23], [4.77, 3.28, 26.03], [6.3, 5.37, 26.49], [1.72, 0.58, 27.38], [3.15, 2.72, 28.06], [8.01, 4.88, 28.34], [6.59, 6.71, 50.3], [6.59, 2.56, 50.29], [3.41, 6.67, 49.9], [3.42, 4.63, 49.92], [3.42, 2.6, 49.89], [3.41, 6.68, 47.85], [3.42, 2.6, 47.84], [3.41, 6.66, 45.8], [3.41, 4.64, 45.79], [3.42, 2.61, 45.78], [6.58, 6.62, 45.64], [6.58, 2.65, 45.63], [3.41, 6.61, 42.81], [3.41, 2.64, 42.8], [6.58, 6.65, 42.66], [6.58, 4.62, 42.65], [6.58, 2.6, 42.64], [6.58, 6.65, 40.6], [6.58, 2.61, 40.59], [6.58, 6.66, 38.55], [6.58, 4.64, 38.55], [6.58, 2.61, 38.53], [3.41, 6.62, 38.4], [3.41, 2.65, 38.39], [6.58, 6.61, 35.56], [6.58, 2.64, 35.55], [3.36, 6.63, 35.49], [3.39, 4.59, 35.51], [3.42, 2.58, 35.15], [3.4, 6.38, 33.44], [3.51, 3.24, 33.14], [3.45, 6.15, 31.45], [3.53, 4.29, 30.71], [3.7, 2.49, 29.68], [6.5, 6.69, 31.1], [6.48, 2.04, 30.4]], "relaxed_positions_A": [[6.1, 2.42, 8.11], [4.12, 3.92, 7.3], [5.96, 5.28, 8.77], [1.75, 1.1, 9.23], [3.26, 3.26, 9.64], [8.1, 5.29, 10.47], [6.35, 0.61, 11.14], [4.76, 2.61, 11.72], [6.34, 4.73, 12.55], [1.46, 0.01, 13.25], [3.17, 2.07, 13.95], [7.92, 4.2, 14.76], [3.17, 6.21, 15.35], [4.88, 1.48, 16.05], [6.34, 3.55, 16.75], [4.75, 5.56, 17.34], [3.17, 0.89, 18.15], [1.46, 2.96, 18.86], [3.17, 5.03, 19.56], [4.75, 0.36, 20.37], [6.34, 2.37, 20.96], [4.88, 4.44, 21.66], [6.34, 6.51, 22.36], [1.58, 1.72, 22.95], [3.21, 3.82, 23.81], [7.82, 5.93, 24.43], [6.41, 1.16, 25.22], [4.78, 3.27, 26.05], [6.3, 5.37, 26.48], [1.74, 0.58, 27.39], [3.16, 2.72, 28.07], [8.0, 4.86, 28.36], [6.61, 6.71, 50.22], [6.61, 2.55, 50.21], [3.43, 6.66, 49.81], [3.44, 4.63, 49.84], [3.44, 2.59, 49.8], [3.43, 6.67, 47.77], [3.44, 2.59, 47.76], [3.43, 6.65, 45.72], [3.43, 4.63, 45.71], [3.44, 2.6, 45.7], [6.6, 6.61, 45.56], [6.6, 2.64, 45.55], [3.43, 6.6, 42.72], [3.43, 2.63, 42.72], [6.6, 6.64, 42.58], [6.6, 4.61, 42.56], [6.6, 2.59, 42.56], [6.6, 6.64, 40.52], [6.6, 2.6, 40.51], [6.6, 6.65, 38.47], [6.6, 4.63, 38.46], [6.6, 2.6, 38.45], [3.43, 6.61, 38.31], [3.43, 2.64, 38.3], [6.6, 6.6, 35.47], [6.6, 2.63, 35.47], [3.4, 6.61, 35.48], [3.42, 4.57, 35.47], [3.46, 2.57, 35.11], [3.41, 6.38, 33.42], [3.55, 3.22, 33.08], [3.44, 6.18, 31.44], [3.5, 4.32, 30.69], [3.67, 2.51, 29.72], [6.47, 6.7, 31.07], [6.44, 2.02, 30.32]], "largest_force_eV_per_A": 0.016}, "notes_on_the_results": {"warnings": ["The joined cell has rearranged, moving an atom of O in CsAgO by 1.5 Å, and another search could end elsewhere.", "The crystals have begun to react or mix, and the values include that. These atoms have lost at least half of their shortest bonds to their own crystal, and are bonded to the other: 1 O of CsAgO (from Ag to Al)."]}, "run_times": ["structure search with the learned potential PET-MAD and D3 (68 atoms): 133 s on 16 vCPUs (AMD EPYC).", "r²SCAN+rVV10 potentials and edges of a bulk crystal in our DFT code, 2 runs (8 to 12 atoms): 5 to 8 s each on 16 vCPUs (AMD EPYC).", "HSE06 band edges of a bulk crystal in our DFT code, 2 runs (8 to 12 atoms): 17 to 19 s each on 16 vCPUs (AMD EPYC).", "r²SCAN+rVV10 relaxation of a slab in our DFT code, 5 runs (32 to 68 atoms): 24 to 262 s each on 16 vCPUs (AMD EPYC, Intel Xeon).", "r²SCAN+rVV10 single point of a slab in our DFT code, 5 runs (32 to 68 atoms): 19 to 79 s each on 16 vCPUs (AMD EPYC, Intel Xeon)."]}